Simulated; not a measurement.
{"property": "energy of slip along a plane", "host": "Sn", "host_structure": "β-phase", "slip": "slip by 1/2[1 -1 1] on (0 1 1)", "series": ["The slip by 1/2[1 -1 1] on (0 1 1) in β-phase crystals", "Slip in β-phase Sn"], "definition": "It's the generalised stacking-fault energy: the excess over the perfect crystal, for each unit of area, as the crystal above a plane slips on that below. Its highest value is the unstable fault energy, and isn't a dislocation's Peierls barrier. On the straight path the atoms and the cell relax only along the normal. On the free path they also relax sideways, at right angles to the vector. No atom relaxes along the vector, and the plane keeps its smallest cell, so a lower route may exist. This slip was chosen for its wide gap and short vector, and needn't be one that the crystal uses.", "method": "r²SCAN, with plane waves and PAW, in a leaning periodic cell of 16 atoms with no vacuum, and one slip plane in its 22 Å. The learned potential PET-MAD mapped 165 shifts, up to 1.6 Å to either side of the straight path, in each of 2 gaps between atomic planes, and chose the gap. Its lowest route gave the free path's starts. The plane waves faded out smoothly about a cutoff of 300 eV, with Gaussian smearing of 0.2 eV, and energies are taken to zero width. It was relaxed on 10×10×2 k-points, and its energy is on 19×19×4. The DFT code's search for lower electronic states ran on each final structure, and included magnetic ones. PBEsol, RPBE and LDA repeated the highest points as single points on r²SCAN's structures, at 300, 300 and 300 eV. The structures were scaled by 0.991 for PBEsol, 1.020 for RPBE and 0.983 for LDA, which brings the pure host to that functional's own volume. There is no spin–orbit coupling, and no vibration or temperature. Neighbours are listed out to 3.72 Å, or to 1.22 times the nearest one's distance if that is more.", "known_errors": "The energy of slip hasn't been checked against measurements. Cells half as long again moved six curves' tops by 0.3% on average. A search on a wider grid, with about four times the points, found no lower unbroken path for any of 20 curves drawn at random.", "geometry_r2SCAN": {"vector_in_the_printed_cells_ang": [-4.456, 0.0, 0.0], "its_length_ang": 4.456, "gap_between_the_atomic_planes_ang": 2.102}, "straight_path": {"highest_energy_mJ_per_m2": {"r2SCAN": 336, "PBEsol": 349, "RPBE": 236, "LDA": 369}, "its_share_of_the_vector": 0.52, "steepest_slope_r2SCAN_GPa": 2.91, "curve_r2SCAN": {"share_of_the_vector": [0.062, 0.125, 0.188, 0.25, 0.312, 0.375, 0.438, 0.5, 0.52, 0.562, 0.625, 0.688, 0.75, 0.812, 0.875, 0.938], "energy_mJ_per_m2": [25.8, 87.0, 152, 207, 251, 288, 318, 335, 336, 333, 314, 282, 239, 180, 104, 30.8], "restoring_stress_GPa": [1.77, 2.4, 2.12, 1.69, 1.42, 1.19, 0.86, 0.32, 0.11, -0.36, -0.92, -1.36, -1.8, -2.49, -2.91, -2.05], "expansion_along_the_normal_ang": [0.02, 0.07, 0.17, 0.28, 0.36, 0.39, 0.26, 0.21, 0.18, 0.12, 0.09, 0.04, 0.02], "shortest_distance_across_the_plane_ang": ["Sn–Sn 2.98", "Sn–Sn 2.95", "Sn–Sn 2.96", "Sn–Sn 2.97", "Sn–Sn 2.99", "Sn–Sn 3.00", "Sn–Sn 3.01", "Sn–Sn 3.03", "Sn–Sn 3.04", "Sn–Sn 3.06", "Sn–Sn 3.10", "Sn–Sn 3.16", "Sn–Sn 3.15", "Sn–Sn 3.11", "Sn–Sn 3.09", "Sn–Sn 3.11"]}, "at_the_highest_point_r2SCAN": {"on_the_coarser_mesh_mJ_per_m2": 346, "nearest_inequivalent_atoms": [{"element": "Sn", "height_ang": -4.69, "neighbours_ang": "3 Sn at 3.042, 1 Sn at 3.070, 1 Sn at 3.196, 1 Sn at 3.204, 1 Sn at 3.696", "bader_charge_e": -0.02}, {"element": "Sn", "height_ang": -4.02, "neighbours_ang": "3 Sn at 3.042, 1 Sn at 3.081, 1 Sn at 3.122, 1 Sn at 3.190", "bader_charge_e": 0.02}, {"element": "Sn", "height_ang": -1.87, "neighbours_ang": "3 Sn at 3.023, 1 Sn at 3.081, 1 Sn at 3.204, 1 Sn at 3.463", "bader_charge_e": 0.01}, {"element": "Sn", "height_ang": -1.29, "neighbours_ang": "3 Sn at 3.023, 1 Sn at 3.038, 1 Sn at 3.122, 1 Sn at 3.463, 1 Sn at 3.696", "bader_charge_e": -0.01}], "cell_ang": [[4.456, 0.0, 0.0], [-0.57, 4.42, 0.0], [-1.387, -0.818, 22.736]], "atoms_ang": ["Sn 1.088 2.962 0.903", "Sn 3.316 1.003 1.600", "Sn -0.052 3.964 3.708", "Sn 2.176 2.005 4.387", "Sn 3.834 0.547 6.521", "Sn 1.035 3.008 7.193", "Sn 2.693 1.550 9.342", "Sn -0.105 4.010 9.921", "Sn -0.764 2.553 12.503", "Sn 1.464 0.593 13.082", "Sn 2.552 3.555 15.231", "Sn 0.324 1.596 15.904", "Sn 1.982 0.138 18.037", "Sn -0.816 2.599 18.716", "Sn 0.842 1.141 20.825", "Sn 2.500 3.601 21.522"]}}, "free_path": "It leapt 2.9 Å sideways between two points, past a ridge that wasn't calculated, so it gives no barrier.", "perfect_crystal_r2SCAN": {"space_group": "I4_1/amd (141)", "unstrained_cell_to_which_the_indices_refer": {"a_ang": 5.885, "b_ang": 5.885, "c_ang": 3.188, "alpha": 90.0, "beta": 90.0, "gamma": 90.0}, "bulk_modulus_at_fixed_shape_and_sites_GPa": 54, "atoms": [{"element": "Sn", "neighbours_ang": "4 Sn at 3.049, 2 Sn at 3.188", "bader_charge_e": 0.0}]}, "run_times": ["r²SCAN relaxation of the perfect crystal, in the DFT code (2 atoms): 27 s on 8 vCPUs (AMD EPYC).", "a search of paths of slip on the learned potential PET-MAD (10 atoms): 34 s on 16 vCPUs (AMD EPYC).", "r²SCAN single points of the perfect crystal, in the DFT code (16 atoms): 351 s on 8 vCPUs (Intel Xeon).", "r²SCAN relaxations and single points along a slip, in the DFT code, 4 runs (16 atoms): 250 to 18,534 s each on 16 vCPUs (AMD EPYC, Intel Xeon).", "PBEsol search for the perfect crystal's volume, in the DFT code (2 atoms): 20 s on 8 vCPUs (Intel Xeon).", "PBEsol single points on r²SCAN's structures, in the DFT code (16 atoms): 448 s on 16 vCPUs (Intel Xeon).", "RPBE search for the perfect crystal's volume, in the DFT code (2 atoms): 32 s on 8 vCPUs (Intel Xeon).", "RPBE single points on r²SCAN's structures, in the DFT code (16 atoms): 531 s on 16 vCPUs (AMD EPYC 9755).", "LDA search for the perfect crystal's volume, in the DFT code (2 atoms): 20 s on 8 vCPUs (Intel Xeon).", "LDA single points on r²SCAN's structures, in the DFT code (16 atoms): 618 s on 16 vCPUs (Intel Xeon)."]}